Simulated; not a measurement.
{"material": "amorphous Si₉₁Sc₉ oxide", "family": "silicate, aluminate and oxynitride glasses", "design": {"Al": 0, "Mg": 0, "Sr": 0, "La": 0, "Y": 0, "Sc": 9, "Ta": 0, "Ti": 0, "nitrogen": 0}, "nominal_atomic_percent": {"Si": 30.8, "Sc": 3.05, "O": 66.16}, "method": "One small cell of this glass, which a learned potential quenched from the melt. r²SCAN in the DFT code relaxed the atoms without spin, in a cell whose volume the potential had set, and HSE06 was run on the result. A gap lies between a cell's highest filled and lowest empty levels at Γ, so tail and defect states count. The formation energy is from the elements' crystals and O₂ and N₂ molecules, with no correction. The quench is many orders of magnitude faster than any real melt's, and the glass has no hydrogen or pores, so a deposited film may be denser or lighter. This composition may crystallise or unmix when it is really melted.", "check_against_measurements": "None of these values has been checked against measurements.", "atoms_in_the_cell": {"O": 53, "Sc": 2, "Si": 25}, "shows_crystalline_order": false, "formation_energy_ev_per_atom": -2.929, "r2scan_gap_ev": 5.275, "hse06_gap_ev": 6.478, "relaxation": {"converged": true, "steps": 8, "energy_change_ev": -0.092, "largest_force_left_ev_per_angstrom": 0.017}, "structure_from_the_learned_potential": {"cubic_cell_side_angstrom": 10.631, "positions_angstrom": {"O": [[6.734, 1.779, 1.864], [5.655, 6.327, 4.677], [3.566, 3.309, 1.152], [8.789, 8.151, 9.461], [1.982, 7.737, 0.953], [2.838, 2.571, 6.624], [8.719, 6.011, 8.04], [8.72, 2.535, 3.52], [7.23, 4.57, 6.437], [1.862, 1.521, 0.319], [8.102, 5.962, 0.154], [9.277, 5.472, 5.289], [5.637, 9.329, 8.94], [2.437, 10.048, 1.763], [8.417, 2.272, 0.062], [0.905, 9.894, 10.082], [2.839, 7.698, 3.403], [2.312, 5.202, 2.591], [0.237, 1.007, 3.791], [8.874, 9.902, 4.393], [7.849, 10.348, 0.221], [6.765, 0.984, 4.307], [9.524, 10.386, 1.951], [1.269, 6.397, 9.551], [8.73, 7.946, 1.613], [7.439, 3.74, 8.884], [9.967, 2.061, 5.925], [7.587, 1.95, 6.983], [9.605, 5.494, 2.473], [1.59, 3.953, 10.204], [5.931, 1.13, 10.02], [2.889, 5.473, 5.177], [3.689, 7.581, 9.238], [5.281, 3.191, 7.337], [6.429, 3.711, 3.789], [7.213, 6.067, 2.682], [9.714, 2.362, 8.465], [3.574, 2.682, 9.212], [3.544, 5.766, 0.302], [7.579, 7.224, 6.128], [6.381, 6.868, 9.08], [0.719, 6.388, 4.189], [0.891, 4.638, 7.66], [4.861, 5.2, 2.458], [6.274, 9.059, 4.998], [3.609, 10.403, 10.137], [7.002, 9.636, 2.586], [0.628, 8.995, 3.238], [9.879, 4.489, 9.827], [5.07, 7.659, 6.93], [4.464, 0.744, 7.828], [0.255, 3.77, 4.22], [9.337, 10.604, 7.618]], "Sc": [[1.782, 4.085, 6.043], [9.666, 9.835, 9.4]], "Si": [[7.109, 2.289, 3.375], [2.664, 2.829, 10.514], [8.43, 6.341, 1.684], [2.613, 6.927, 10.302], [10.192, 10.196, 3.42], [2.311, 6.212, 3.885], [8.004, 6.762, 9.338], [1.966, 8.612, 2.344], [8.878, 3.286, 9.507], [7.184, 1.27, 0.393], [6.861, 3.35, 7.41], [8.238, 9.466, 1.576], [4.904, 0.093, 9.249], [6.075, 7.57, 5.652], [3.559, 4.854, 1.626], [10.08, 2.314, 4.342], [6.065, 5.295, 3.482], [3.988, 2.298, 7.695], [10.196, 5.306, 3.976], [8.252, 5.821, 6.499], [2.157, 10.566, 0.218], [7.226, 10.054, 4.156], [5.165, 7.818, 8.557], [0.725, 4.881, 9.231], [9.141, 1.499, 7.213]]}}, "structure_relaxed_by_dft": {"cubic_cell_side_angstrom": 10.631, "positions_angstrom": {"O": [[6.748, 1.783, 1.854], [5.72, 6.332, 4.702], [3.579, 3.323, 1.171], [8.794, 8.162, 9.449], [1.985, 7.772, 0.921], [2.856, 2.587, 6.639], [8.754, 5.996, 8.056], [8.721, 2.53, 3.493], [7.221, 4.587, 6.462], [1.867, 1.531, 0.374], [8.121, 5.972, 0.135], [9.229, 5.476, 5.276], [5.633, 9.33, 8.947], [2.453, 10.056, 1.77], [8.442, 2.219, 0.024], [0.878, 9.947, 10.105], [2.816, 7.684, 3.386], [2.22, 5.224, 2.54], [0.254, 1.009, 3.767], [8.889, 9.928, 4.389], [7.84, 10.324, 0.22], [6.782, 0.991, 4.316], [9.523, 10.383, 1.948], [1.295, 6.382, 9.545], [8.71, 7.94, 1.638], [7.461, 3.732, 8.895], [9.929, 2.029, 5.896], [7.56, 1.967, 6.978], [9.574, 5.514, 2.498], [1.658, 3.967, 10.191], [5.925, 1.12, 10.028], [2.911, 5.423, 5.111], [3.694, 7.579, 9.234], [5.266, 3.247, 7.391], [6.441, 3.707, 3.781], [7.134, 6.039, 2.597], [9.715, 2.36, 8.421], [3.589, 2.6, 9.241], [3.573, 5.794, 0.334], [7.594, 7.252, 6.201], [6.399, 6.878, 9.049], [0.709, 6.368, 4.239], [0.897, 4.631, 7.65], [4.738, 5.197, 2.594], [6.3, 9.061, 5.008], [3.573, 10.415, 10.093], [7.007, 9.646, 2.596], [0.629, 8.994, 3.219], [9.919, 4.449, 9.844], [5.068, 7.674, 6.926], [4.515, 0.75, 7.795], [0.243, 3.763, 4.244], [9.279, 10.595, 7.601]], "Sc": [[1.804, 4.083, 6.046], [9.686, 9.844, 9.361]], "Si": [[7.114, 2.283, 3.366], [2.688, 2.82, 10.541], [8.406, 6.339, 1.679], [2.627, 6.926, 10.306], [10.205, 10.201, 3.406], [2.291, 6.198, 3.861], [8.015, 6.771, 9.321], [1.975, 8.616, 2.327], [8.902, 3.261, 9.49], [7.19, 1.254, 0.387], [6.848, 3.359, 7.435], [8.238, 9.472, 1.576], [4.895, 0.101, 9.232], [6.106, 7.583, 5.68], [3.515, 4.861, 1.642], [10.075, 2.3, 4.324], [6.033, 5.286, 3.494], [4.001, 2.292, 7.708], [10.18, 5.303, 3.99], [8.253, 5.824, 6.524], [2.151, 10.581, 0.233], [7.24, 10.058, 4.16], [5.166, 7.827, 8.555], [0.754, 4.871, 9.226], [9.109, 1.491, 7.19]]}}, "run_times": ["a learned potential's quench at 7 K/ps in LAMMPS, 4 melts to a run, 4 runs (399 atoms): 3,939 to 4,298 s each on 4 vCPUs (AMD EPYC).", "a learned potential's quench of 6 small cells in LAMMPS (80 atoms): 202 s on 4 vCPUs (AMD EPYC).", "r²SCAN relaxation, 6 runs (80 to 82 atoms): 20 to 46 s each on 16 vCPUs (AMD EPYC, Intel Xeon).", "r²SCAN single point, 6 runs (80 to 82 atoms): 6 to 11 s each on 16 vCPUs (AMD EPYC, Intel Xeon).", "HSE06 single point, 6 runs (80 to 82 atoms): 11 to 22 s each on 16 vCPUs (AMD EPYC, Intel Xeon)."]}